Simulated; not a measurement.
{"formula": "Ta3Sb2S6", "space_group": "P6_3/mcm", "property": "Bader charges", "method": {"name": "r²SCAN, with Bader's analysis of the density", "program": "our DFT code", "known_error": "In our tests on over 100 crystals, our DFT code's and VASP's mean charges of an element differed by 0.01 e in the median, and by about 0.3 e at most, in perchlorates, where our DFT code's match a calculation with all the electrons."}, "notes": ["A Bader charge is not an oxidation state: in a salt it's usually smaller, and in an alloy it also counts how the atoms share the space.", "Our own script averages the atoms' charges, and gives any maximum of the density on a bond between two like atoms of a non-metal or metalloid to those atoms.", "Electrons between the atoms, as in an electride, count as an atom's unless the density has a maximum there.", "The values leave out spin–orbit coupling."], "values": {"mean_charges_e": {"Ta": 1.7, "Sb": 0.49, "S": -1.02}, "mean_basin_volumes_Å3": {"Ta": 12.9, "Sb": 34.5, "S": 22.5}}, "structure": {"cell": {"a": 5.723, "c": 17.119}, "sites": [["Ta", "6g", 0.3264, 0, 0.25], ["Sb", "4d", "1/3", "2/3", 0], ["S", "4e", 0, 0, 0.1568], ["S", "8h", "1/3", "2/3", 0.1602]], "relaxed_in": "r²SCAN", "starting_structure": "a guess, made by putting other elements into another crystal's structure, and relaxing or resizing it with learned potentials"}, "ground_state": {"method": "r²SCAN", "program": "our DFT code", "energy_above_hull_meV_per_atom": 22, "magnetic_order": "none"}, "run_times": {"this_property": ["Our DFT code, r²SCAN single point with Bader charges (22 atoms, 243 k-points): 11 s on 16 vCPUs (AMD EPYC)."]}}